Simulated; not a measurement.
{"property": "energy of slip along a plane", "host": "Cu3Au", "host_structure": "L1₂", "slip": "slip by 1/6[1 1 -2] on (1 1 1)", "series": ["The slip by 1/6[1 1 -2] on (1 1 1) in L1₂ crystals", "Slip in L1₂ Cu3Au"], "definition": "It's the generalised stacking-fault energy: the excess over the perfect crystal, for each unit of area, as the crystal above a plane slips on that below. Its highest value is the unstable fault energy, and isn't a dislocation's Peierls barrier. On the straight path the atoms and the cell relax only along the normal. No atom relaxes along the vector, and the plane keeps its smallest cell, so a lower route may exist. Where the plane has unlike gaps between its layers of atoms, the curve is for one of them, which the structure shows.", "method": "r²SCAN, with plane waves and PAW, in a leaning periodic cell of 40 atoms with no vacuum, and one slip plane in its 22 Å. The learned potential PET-MAD mapped 77 shifts, up to 0.5 Å to either side of the straight path. It found no route over 4% lower, and r²SCAN's top fell by under 2% when it was shaken and freed sideways. The plane waves faded out smoothly about a cutoff of 450 eV, with Gaussian smearing of 0.2 eV, and energies are taken to zero width. It was relaxed on 11×11×3 k-points, and its energy is on 15×15×4. The DFT code's search for lower electronic states ran on each final structure, on the coarser mesh, and included magnetic ones. PBEsol, RPBE and LDA repeated the highest points and the end as single points on r²SCAN's structures, at 360, 360 and 360 eV. The structures were scaled by 0.994 for PBEsol, 1.024 for RPBE and 0.983 for LDA, which brings the pure host to that functional's own volume. There is no spin–orbit coupling, and no vibration or temperature. Neighbours are listed out to 3.22 Å, or to 1.22 times the nearest one's distance if that is more.", "known_errors": "The energy of slip hasn't been checked against measurements. Cells half as long again moved six curves' tops by 0.3% on average. A search on a wider grid, with about four times the points, found no lower unbroken path for any of 20 curves drawn at random.", "geometry_r2SCAN": {"vector_in_the_printed_cells_ang": [-1.32, -0.762, 0.0], "its_length_ang": 1.524, "gap_between_the_atomic_planes_ang": 2.156}, "straight_path": {"highest_energy_mJ_per_m2": {"r2SCAN": 197, "PBEsol": 201, "RPBE": 159, "LDA": 214}, "agreement": "The methods agree on the sign. They span 55, or 29% of their mean size.", "its_share_of_the_vector": 0.62, "steepest_slope_r2SCAN_GPa": 3.34, "curve_r2SCAN": {"share_of_the_vector": [0.1, 0.2, 0.3, 0.4, 0.5, 0.6, 0.62, 0.7, 0.8, 0.9, 1.0], "energy_mJ_per_m2": [19.2, 63.3, 114, 157, 185, 197, 197, 193, 180, 168, 173], "restoring_stress_GPa": [2.3, 3.27, 3.18, 2.41, 1.32, 0.21, 0.01, -0.66, -0.98, -0.41, 1.3], "expansion_along_the_normal_ang": [0.01, 0.02, 0.04, 0.06, 0.06, 0.07, 0.07, 0.06, 0.06, 0.05, 0.05], "shortest_distance_across_the_plane_ang": ["Cu–Cu 2.60", "Cu–Cu 2.58", "Cu–Cu 2.56", "Cu–Cu 2.56", "Cu–Cu 2.56", "Cu–Cu 2.56", "Cu–Cu 2.56", "Cu–Cu 2.56", "Cu–Cu 2.57", "Cu–Cu 2.58", "Cu–Cu 2.59"]}, "at_the_highest_point_r2SCAN": {"on_the_coarser_mesh_mJ_per_m2": 201, "nearest_inequivalent_atoms": [{"element": "Cu", "height_ang": -1.15, "neighbours_ang": "1 Cu at 2.559, 1 Au at 2.609, 1 Cu at 2.615, 1 Au at 2.624, 1 Cu at 2.627, 2 Au at 2.640, 4 Cu at 2.641, 1 Cu at 3.095", "bader_charge_e": 0.19}, {"element": "Cu", "height_ang": -1.06, "neighbours_ang": "2 Cu at 2.559, 2 Au at 2.641, 4 Cu at 2.642, 2 Cu at 2.686, 1 Au at 2.695, 1 Cu at 2.971", "bader_charge_e": 0.16}, {"element": "Cu", "height_ang": 1.03, "neighbours_ang": "2 Cu at 2.559, 2 Au at 2.641, 4 Cu at 2.642, 2 Cu at 2.686, 1 Au at 2.695, 1 Cu at 2.971", "bader_charge_e": 0.16}, {"element": "Au", "height_ang": 1.09, "neighbours_ang": "2 Cu at 2.609, 8 Cu at 2.640, 1 Cu at 2.650, 1 Au at 3.054", "bader_charge_e": -0.55}, {"element": "Cu", "height_ang": 1.12, "neighbours_ang": "1 Cu at 2.559, 1 Au at 2.609, 1 Cu at 2.615, 1 Au at 2.624, 1 Cu at 2.627, 2 Au at 2.640, 4 Cu at 2.641, 1 Cu at 3.095", "bader_charge_e": 0.19}, {"element": "Cu", "height_ang": 3.25, "neighbours_ang": "1 Cu at 2.615, 3 Au at 2.639, 4 Cu at 2.640, 1 Au at 2.645, 2 Cu at 2.646, 1 Cu at 2.686", "bader_charge_e": 0.2}], "cell_ang": [[5.281, 0.0, 0.0], [2.64, 4.573, 0.0], [1.822, 1.052, 21.625]], "atoms_ang": ["Cu 3.960 3.811 1.045", "Cu 5.281 1.524 1.045", "Cu 6.601 3.811 1.044", "Au 2.640 1.524 1.044", "Cu 3.960 0.762 3.201", "Cu 2.640 3.049 3.201", "Cu 1.320 0.762 3.200", "Au 5.281 3.049 3.200", "Cu 6.601 2.287 5.356", "Cu 5.281 4.573 5.356", "Cu 3.960 2.287 5.357", "Au 7.921 4.573 5.357", "Cu 3.960 3.811 7.519", "Cu 5.281 1.524 7.519", "Cu 6.601 3.811 7.504", "Au 2.640 1.524 7.508", "Cu 3.960 0.762 9.644", "Cu 2.640 3.049 9.644", "Cu 1.320 0.762 9.730", "Au 5.281 3.049 9.672", "Cu 5.782 1.814 11.914", "Cu 4.462 4.101 11.914", "Cu 3.142 1.814 11.828", "Au 7.102 4.101 11.886", "Cu 3.142 3.338 14.039", "Cu 4.462 1.052 14.039", "Cu 5.782 3.338 14.054", "Au 1.822 1.052 14.050", "Cu 5.782 4.863 16.201", "Cu 7.102 2.576 16.201", "Cu 8.422 4.863 16.201", "Au 4.462 2.576 16.201", "Cu 5.782 1.814 18.357", "Cu 4.462 4.101 18.357", "Cu 3.142 1.814 18.357", "Au 7.102 4.101 18.358", "Cu 3.142 3.338 20.513", "Cu 4.462 1.052 20.513", "Cu 5.782 3.338 20.513", "Au 1.822 1.052 20.513"]}}, "straight_path's_end": "It still bears a restoring stress of +1.3 GPa in r²SCAN, so it isn't at a minimum, and its energy would fall if it relaxed along the vector.", "energy_at_the_straight_path's_end_mJ_per_m2": {"r2SCAN": 173, "PBEsol": 166, "RPBE": 130, "LDA": 184}, "perfect_crystal_r2SCAN": {"space_group": "Pm-3m (221)", "unstrained_cell_to_which_the_indices_refer": {"a_ang": 3.734, "b_ang": 3.734, "c_ang": 3.734, "alpha": 90.0, "beta": 90.0, "gamma": 90.0}, "bulk_modulus_at_fixed_shape_and_sites_GPa": 161, "atoms": [{"element": "Cu", "neighbours_ang": "4 Au at 2.640, 8 Cu at 2.640", "bader_charge_e": 0.19}, {"element": "Au", "neighbours_ang": "12 Cu at 2.640", "bader_charge_e": -0.57}]}, "run_times": ["r²SCAN relaxation of the perfect crystal, in the DFT code (4 atoms): 24 s on 8 vCPUs (AMD EPYC).", "a search of paths of slip on the learned potential PET-MAD (24 atoms): 32 s on 16 vCPUs (AMD EPYC).", "r²SCAN single points of the perfect crystal, in the DFT code (40 atoms): 1,210 s on 8 vCPUs (AMD EPYC 9755).", "r²SCAN relaxations and single points along a slip, in the DFT code, 12 runs (40 atoms): 855 to 2,511 s each on 16 vCPUs (AMD EPYC 9755, Intel Xeon 6975P-C).", "PBEsol search for the perfect crystal's volume, in the DFT code (4 atoms): 5 s on 8 vCPUs (AMD EPYC).", "PBEsol single points on r²SCAN's structures, in the DFT code (40 atoms): 740 s on 16 vCPUs (AMD EPYC 9755).", "RPBE search for the perfect crystal's volume, in the DFT code (4 atoms): 9 s on 8 vCPUs (AMD EPYC).", "RPBE single points on r²SCAN's structures, in the DFT code (40 atoms): 649 s on 16 vCPUs (AMD EPYC 9755).", "LDA search for the perfect crystal's volume, in the DFT code (4 atoms): 6 s on 8 vCPUs (AMD EPYC).", "LDA single points on r²SCAN's structures, in the DFT code (40 atoms): 713 s on 16 vCPUs (AMD EPYC 9755)."]}